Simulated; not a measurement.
{"formula": "BaBi2F12", "space_group": "P1", "property": "effective masses", "method": {"name": "r²SCAN+rVV10 without spin–orbit coupling or phonons, as the bare bands' conductivity masses, averaged over each edge's carriers at 300 K", "program": "The DFT code and BoltzTraP2 26.3.1", "known_error": "We have no test on bands as narrow as its holes', whose masses depend strongly on the functional, and whose real carriers often hop as small polarons, while in our tests the electrons' masses of 12 semiconductors were 8% off HSE06's."}, "notes": ["A carrier's mass is the harmonic mean over directions.", "The distance to the next band is the least at one k-point, among the states within 0.1 eV of the edge.", "A density-of-states mass gives the effective density of states at 300 K, and can lie under the conductivity mass where a band isn't parabolic.", "Spin–orbit coupling on its heavy atoms can change the masses markedly.", "Values are capped at 50 mₑ. A heavier mass is only rough, and the interpolation's noise can make it far too light.", "Coordinates of k are in the reciprocal axes of the conventional cell.", "The remaining notes are on the crystal's structure and ground state.", "The gap of a halide in r²SCAN+rVV10 is typically 25 to 35% too narrow, by our tests."], "caution": "The crystal's structure or ground state is in some doubt; see the notes after the results.", "values": {"electron_mass_mₑ": 1.3, "electron_masses_by_direction_mₑ": {"at 2° from b": 1.0, "at 24° from a": 1.4, "at 13° from the normal to the ab plane": 1.6}, "electron_mass_within_layers_mₑ": 1.2, "electron_density_of_states_mass_mₑ": 1.2, "effective_density_of_conduction_states_at_300_K_per_cm3": 3.5e+19, "conduction_bottom_at": "Γ", "distance_to_the_next_conduction_band_eV": 0.8, "hole_mass_mₑ": 24, "hole_masses_by_direction_mₑ": {"at 12° from b": 12, "at 25° from the normal to the bc plane": 25, "at 2° from the normal to the ab plane": "over 50"}, "hole_mass_within_layers_mₑ": 16, "hole_density_of_states_mass_mₑ": 17, "effective_density_of_valence_states_at_300_K_per_cm3": 1.7e+21, "valence_top_at": "zone-boundary point k = (0.5, 0, −0.5)", "distance_to_the_next_valence_band_eV": 0.01}, "structure": {"cell": {"a": 5.146, "b": 5.701, "c": 9.095, "alpha": 96.28, "beta": 106.34, "gamma": 111.84}, "sites": [["Ba", "1a", 0, 0, 0], ["Bi", "1a", 0.1067, 0.4626, 0.6428], ["Bi", "1a", 0.4052, 0.6824, 0.2594], ["F", "1a", 0.0565, 0.5324, 0.0448], ["F", "1a", -0.0374, 0.7095, 0.7344], ["F", "1a", 0.1571, 0.3484, 0.299], ["F", "1a", 0.1838, 0.8957, 0.2893], ["F", "1a", 0.3108, 0.242, 0.6054], ["F", "1a", 0.3335, 0.7332, 0.5474], ["F", "1a", 0.4583, 0.6444, 0.8506], ["F", "1a", 0.5497, 0.4571, 0.1471], ["F", "1a", 0.5759, -0.0472, 0.1396], ["F", "1a", 0.7801, 0.8366, 0.4402], ["F", "1a", 0.7436, 0.3163, 0.4512], ["F", "1a", 0.9037, 0.206, 0.7565]], "relaxed_in": "r²SCAN+rVV10", "starting_structure": "a guess, made by putting other elements into another crystal's structure, and relaxing or resizing it with learned potentials"}, "ground_state": {"method": "r²SCAN+rVV10", "program": "dft", "energy_above_hull_meV_per_atom": 38, "magnetic_order": "none"}, "notes_on_the_results": {"notes": ["Holes, whose edge lies at the zone-boundary point k = (0.5, 0, −0.5): 12.0 mₑ at 12° from b, 24.9 at 25° from the normal to the bc plane and 260 at 2° from the normal to the ab plane, with a harmonic mean of 23.6. Within the layers the mass runs from 12.0 mₑ at 11° from b to 25.0 at 23° from the normal to the bc plane, with a harmonic mean of 16.2. Their density-of-states mass, with all bands and valleys, is 16.6 mₑ. At the edge's own wavevector, the next band lies 0.07 eV lower. Among the states within 0.1 eV of the edge, that vertical distance falls to about 0.01 eV.", "The remaining notes are on the crystal's structure and ground state.", "The crystal's relaxation moved far from the starting structure.", "The crystal lies 38 meV per atom above another structure of this formula, one built by analogy with a form of AgBi₂F₁₂, in space group P-1."]}, "run_times": {"this_property": ["r²SCAN+rVV10 single point with band energies, 5 runs (15 atoms, 48 k-points): from 14 s (bands at 210 k-points) to 37 s (bands at 320 k-points) on 16 vCPUs (AMD EPYC), summing to 1.8 min.", "r²SCAN+rVV10 single point with band energies (15 atoms, 48 k-points, bands at 1 k-point): 20 s on 4 vCPUs (AMD EPYC).", "BoltzTraP2, band interpolation and Boltzmann transport (15 atoms, 10 bands, 580 irreducible k-points): 9 s on 4 vCPUs (AMD EPYC).", "Together these used 31 vCPU-minutes."]}}